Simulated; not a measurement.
{"material": "R-3m PdCoO₂(0001) on P6₃/mmc GaSe(0001)", "family": "metals on semiconductors and insulators", "design": {"substrate": "GaSe P6_3/mmc", "film": "PdCoO2", "fit": 1}, "method": "One abrupt interface between two stoichiometric slabs in vacuum, at 0 K, with the film strained to the substrate. Each crystal was relaxed beforehand in r²SCAN+rVV10 in VASP. The learned potential PET-MAD ranked its faces and endings, and with D3 chose the arrangement, and but for a ferromagnet set the film's thinning and inner displacements and each slab's far face, which DFT holds as they are. r²SCAN+rVV10 in our DFT code (PAW, 480 eV, dipole correction) relaxed up to 6 Å on each side of the interface, and the same atoms of each slab alone, for up to three pairs of endings. The values are those of the pair with the highest work of separation less what its two cuts cost in the potential. Band edges are those of the unstrained bulk crystals in HSE06, plus any spin–orbit shift from r²SCAN in VASP, lined up by the atoms' potentials in each slab's middle, and followed to the interface along any field there.", "check_against_measurements": {"summary": "The barriers were compared with published measurements on 249 pairs, whatever face was measured and with a pair's two barriers related by its measured gap, and were 0.45 eV off for electrons and 0.53 for holes (root mean square), with the largest misses on wide gaps. Their differences between two substrates under one metal beat predicting none, though for electrons only narrowly without the gaps of over 5 eV, but those between two metals on one substrate didn't: they were 0.44 eV off against 0.38, though 70% of those measured at 0.2 eV or more had the right sign. The works were compared with those of 62 pairs, mostly from liquid drops on ceramics or glass and then raised by 28% (the median by which the solid metals' calculated surface energies exceed their liquids' measured surface tensions), and were 0.76 J/m² too high on average, most of all on nitrides, SiC and diamond, and their differences were worse than predicting none (1.04 against 0.54 J/m²). The dipole is unchecked. Where two metals' barriers were calculated to differ by 0.65 eV or more, the measured difference was typically a third of that, so a ranking of metals is the calculation's, and may not hold in real contacts. The 25 electron barriers that were calculated at 0.6 eV or less, with 1.5 eV or more for holes, were 0.5 eV too low on average. About a fifth of the library was added after this comparison: most of its magnets, ordered alloys and semimetals, every crystal of over 24 atoms, and those with Pr, Nd or a noble gas. Eleven electron barriers with those metals, seven of them Cr's, were then 0.77 eV off, or 0.43 without Cr on BN, which was 2.2 eV too low. Three more were stopped unfinished.", "properties": {"electron barrier": {"bar": "missed, with an error in a change of substrate of 0.63 eV, against a bar of 0.40 and 1.31 for predicting no change", "least_change_taken_as_resolved": "0.65 eV"}, "hole barrier": {"bar": "missed, with an error in a change of substrate of 0.80 eV, against a bar of 0.40 and 1.71 for predicting no change", "least_change_taken_as_resolved": "0.8 eV"}}, "failed": {"a barrier's change between two metals on one substrate": "an error of 0.44 eV, against a bar of 0.40 and 0.38 for predicting no change", "work of separation": "an error in a change of 1.04 J/m², against a bar of 0.45 and 0.54 for predicting no change"}}, "known_limit": "Against measurements of liquid metals on crystals with a gap, this method's works of separation did worse than predicting no change. They are those of ideal, clean faces, and can be many times the measured ones, above all on diamond, SiC and nitrides. Where a line on other endings gives only their values, their warnings weren't printed. Such an ending may have a field, charge in its bands, next to no gap or rearranged atoms, as about half of those in a test of junctions did.", "warnings": ["Nothing tests whether the two crystals would react, or whether this interface could be grown. Other faces, endings or oxygen contents can give very different values."], "substrate": {"formula": "GaSe", "space_group": "P6_3/mmc", "lattice_lengths_A": [3.757, 3.757, 16.024], "face": "(0001)", "cells_in_the_ending": 1, "outer_planes_before_relaxing": "Se, Ga at 1.2 Å", "hse06_gap_eV": 1.79, "spin_orbit_coupling_included": true, "bare_ionisation_energy_eV": 5.44, "bare_electron_affinity_eV": 3.64}, "film": {"formula": "PdCoO2", "space_group": "R-3m", "lattice_lengths_A": [2.817, 2.817, 17.74], "face": "(0001)", "cells_in_the_ending": 1, "outer_planes_before_relaxing": "Pd, O at 2.0 Å, Co at 3.0 Å", "bare_work_function_eV": 4.46}, "fit": "7 cells of PdCoO₂(0001) on 4 of GaSe(0001), with [1-540] along [11-20], in 48.9 Å² and 104 atoms; the film is strained by +0.8% and +0.8% in the plane and −0.1% along its normal", "values": {"electron_barrier_eV": 0.8, "hole_barrier_eV": 0.99, "work_of_separation_J_per_m2": 1.81, "shortest_distance_across_A": 2.37, "interface_dipole_eV": 0.02}, "standard_errors": {}, "definitions": {"electron_barrier_eV": "The substrate's conduction edge less the Fermi level.", "hole_barrier_eV": "The Fermi level less the substrate's valence edge.", "work_of_separation_J_per_m2": "The energy to part the interface into two relaxed slabs, with the film still strained.", "shortest_distance_across_A": "The shortest distance between an atom of the substrate and one of the film.", "interface_dipole_eV": "How far joining raises the film's levels against the substrate's, from where a common vacuum level puts them."}, "search": ["the learned potential PET-MAD, with D3's dispersion, relaxed 32 placings of 2 pairs of endings, and has a work of separation of 1.79 J/m² for this one", "GaSe ends, before relaxing and in one cell of its face, in Se, Ga at 1.2 Å", "PdCoO₂ ends, before relaxing and in one cell of its face, in Pd, O at 2.0 Å, Co at 3.0 Å"], "other_endings": ["in the same DFT with PdCoO₂ ending in O, Co at 1.0 Å, O at 1.9 Å, which ranks 1.26 J/m² behind: electron barrier 1.82 eV, hole barrier −0.02 eV, dipole +2.41 eV and work of separation 0.58 J/m²"], "bonding": "shortest distance across 2.37 Å (Pd–Se, the film's atom first); contacts within 1.17 times their covalent radii and 0.7 Å of both atoms' shortest: Pd–Se 14.3 per nm² at 2.37–2.53 Å", "structure": {"cell_A": [[7.515, 0.0, 0.0], [-3.757, 6.508, 0.0], [0.0, 0.0, 46.08]], "symbols": "Se Ga Ga Se Se Ga Ga Se Se Ga Ga Se Se Ga Ga Se Se Ga Ga Se Se Ga Ga Se Se Ga Ga Se Se Ga Ga Se Se Ga Ga Se Se Ga Ga Se Se Ga Ga Se Se Ga Ga Se O Co O Pd O Co O Pd O Co O Pd O Co O Pd O Co O Pd O Co O Pd O Co O Pd O Co O Pd O Co O Pd O Co O Pd O Co O Pd O Co O Pd O Co O Pd O Co O Pd", "substrate_atoms": 48, "positions_from_the_learned_potential_A": [[-0.0, 2.17, 6.65], [1.88, 1.09, 7.81], [1.88, 1.08, 10.25], [0.0, 2.17, 11.41], [1.88, 1.08, 14.67], [0.0, 2.17, 15.83], [0.0, 2.17, 18.27], [1.88, 1.08, 19.42], [0.0, 2.17, 22.68], [1.88, 1.08, 23.83], [1.89, 1.07, 26.29], [0.04, 2.17, 27.54], [-1.88, 5.43, 6.65], [-0.0, 4.34, 7.81], [0.0, 4.34, 10.25], [-1.88, 5.42, 11.41], [0.0, 4.34, 14.67], [-1.88, 5.42, 15.83], [-1.88, 5.42, 18.27], [0.0, 4.34, 19.42], [-1.88, 5.42, 22.68], [-0.01, 4.34, 23.84], [-0.03, 4.31, 26.3], [-1.89, 5.43, 27.54], [3.76, 2.17, 6.65], [5.63, 1.09, 7.81], [5.64, 1.08, 10.25], [3.76, 2.17, 11.41], [5.64, 1.08, 14.67], [3.76, 2.17, 15.83], [3.76, 2.17, 18.27], [5.64, 1.08, 19.42], [3.76, 2.17, 22.68], [5.64, 1.09, 23.84], [5.66, 1.13, 26.29], [3.77, 2.12, 27.54], [1.88, 5.43, 6.65], [3.76, 4.34, 7.81], [3.76, 4.34, 10.25], [1.88, 5.42, 11.41], [3.76, 4.34, 14.67], [1.88, 5.42, 15.83], [1.88, 5.42, 18.27], [3.76, 4.34, 19.42], [1.88, 5.42, 22.68], [3.76, 4.33, 23.84], [3.81, 4.29, 26.3], [1.89, 5.42, 27.35], [-2.41, 4.8, 39.43], [-0.8, 4.49, 38.58], [0.81, 4.18, 37.6], [0.82, 4.18, 35.64], [0.82, 4.17, 33.64], [-2.4, 4.8, 32.69], [-0.78, 4.49, 31.75], [-0.86, 4.58, 29.69], [2.42, 3.87, 39.43], [4.03, 3.56, 38.58], [-1.87, 3.25, 37.6], [-1.87, 3.25, 35.64], [-1.86, 3.25, 33.64], [2.43, 3.87, 32.69], [4.03, 3.57, 31.75], [3.99, 3.46, 29.69], [4.57, 2.01, 39.43], [6.18, 1.7, 38.58], [0.28, 1.39, 37.6], [0.28, 1.39, 35.64], [0.29, 1.38, 33.64], [4.57, 2.01, 32.69], [6.18, 1.69, 31.75], [6.3, 1.71, 29.69], [-0.26, 2.94, 39.43], [1.35, 2.63, 38.58], [2.96, 2.32, 37.6], [2.96, 2.32, 35.64], [2.97, 2.32, 33.64], [-0.26, 2.94, 32.69], [1.37, 2.64, 31.75], [1.27, 2.63, 29.69], [1.88, 1.08, 39.43], [3.5, 0.77, 38.58], [5.11, 0.46, 37.6], [5.11, 0.46, 35.64], [5.11, 0.46, 33.63], [1.89, 1.08, 32.69], [3.51, 0.76, 31.76], [3.55, 0.85, 29.71], [0.27, 5.73, 39.43], [1.89, 5.42, 38.58], [3.5, 5.11, 37.6], [3.5, 5.11, 35.64], [3.5, 5.11, 33.64], [0.28, 5.73, 32.7], [1.89, 5.42, 31.74], [1.89, 5.42, 29.71], [6.72, 0.15, 39.43], [-2.95, 6.35, 38.58], [-1.33, 6.04, 37.6], [-1.33, 6.04, 35.64], [-1.33, 6.04, 33.63], [6.72, 0.15, 32.69], [-2.95, 6.36, 31.76], [-2.9, 6.27, 29.7]], "relaxed_positions_A": [[-0.0, 2.17, 6.65], [1.88, 1.09, 7.81], [1.88, 1.08, 10.25], [0.0, 2.17, 11.41], [1.88, 1.08, 14.67], [0.0, 2.17, 15.83], [0.0, 2.17, 18.27], [1.88, 1.08, 19.42], [0.0, 2.17, 22.68], [1.88, 1.08, 23.84], [1.89, 1.08, 26.28], [0.05, 2.2, 27.57], [-1.88, 5.43, 6.65], [-0.0, 4.34, 7.81], [0.0, 4.34, 10.25], [-1.88, 5.42, 11.41], [0.0, 4.34, 14.67], [-1.88, 5.42, 15.83], [-1.88, 5.42, 18.27], [0.0, 4.34, 19.42], [-1.88, 5.42, 22.68], [-0.0, 4.33, 23.84], [-0.05, 4.32, 26.29], [-1.92, 5.44, 27.57], [3.76, 2.17, 6.65], [5.63, 1.09, 7.81], [5.64, 1.08, 10.25], [3.76, 2.17, 11.41], [5.64, 1.08, 14.67], [3.76, 2.17, 15.83], [3.76, 2.17, 18.27], [5.64, 1.08, 19.42], [3.76, 2.17, 22.68], [5.63, 1.09, 23.84], [5.66, 1.14, 26.29], [3.77, 2.11, 27.57], [1.88, 5.43, 6.65], [3.76, 4.34, 7.81], [3.76, 4.34, 10.25], [1.88, 5.42, 11.41], [3.76, 4.34, 14.67], [1.88, 5.42, 15.83], [1.88, 5.42, 18.27], [3.76, 4.34, 19.42], [1.88, 5.42, 22.68], [3.76, 4.34, 23.84], [3.8, 4.29, 26.29], [1.89, 5.42, 27.37], [-2.41, 4.8, 39.46], [-0.8, 4.49, 38.6], [0.81, 4.18, 37.63], [0.82, 4.18, 35.66], [0.82, 4.18, 33.67], [-2.41, 4.8, 32.71], [-0.78, 4.49, 31.77], [-0.86, 4.56, 29.68], [2.42, 3.87, 39.46], [4.03, 3.56, 38.6], [-1.87, 3.25, 37.63], [-1.87, 3.25, 35.66], [-1.87, 3.25, 33.66], [2.43, 3.87, 32.72], [4.04, 3.57, 31.77], [4.01, 3.47, 29.68], [4.57, 2.01, 39.46], [6.18, 1.7, 38.6], [0.28, 1.39, 37.63], [0.28, 1.39, 35.66], [0.28, 1.39, 33.67], [4.57, 2.01, 32.71], [6.18, 1.7, 31.77], [6.28, 1.72, 29.69], [-0.26, 2.94, 39.46], [1.35, 2.63, 38.6], [2.96, 2.32, 37.63], [2.96, 2.32, 35.66], [2.97, 2.32, 33.67], [-0.25, 2.94, 32.71], [1.37, 2.64, 31.77], [1.28, 2.63, 29.69], [1.88, 1.08, 39.46], [3.5, 0.77, 38.6], [5.11, 0.46, 37.63], [5.11, 0.46, 35.66], [5.11, 0.46, 33.67], [1.89, 1.08, 32.72], [3.5, 0.76, 31.78], [3.53, 0.84, 29.69], [0.27, 5.73, 39.46], [1.88, 5.42, 38.6], [3.5, 5.11, 37.63], [3.5, 5.11, 35.66], [3.5, 5.12, 33.67], [0.28, 5.73, 32.72], [1.89, 5.42, 31.76], [1.89, 5.42, 29.73], [6.72, 0.15, 39.46], [-2.95, 6.35, 38.6], [-1.33, 6.04, 37.63], [-1.33, 6.04, 35.66], [-1.33, 6.04, 33.67], [6.72, 0.16, 32.72], [-2.95, 6.36, 31.77], [-2.9, 6.29, 29.69]], "largest_force_eV_per_A": 0.014}, "run_times": ["structure search with the learned potential PET-MAD and D3 (104 atoms): 137 s on 16 vCPUs (AMD EPYC).", "r²SCAN+rVV10 potentials and edges of a bulk crystal in our DFT code (8 atoms): 7 s on 16 vCPUs (Intel Xeon).", "HSE06 band edges of a bulk crystal in our DFT code (8 atoms): 7 s on 16 vCPUs (AMD EPYC).", "r²SCAN+rVV10 relaxation of a slab in our DFT code, 5 runs (48 to 104 atoms): 52 to 533 s each on 16 vCPUs (AMD EPYC, Intel Xeon).", "r²SCAN+rVV10 single point of a slab in our DFT code, 5 runs (48 to 104 atoms): 75 to 414 s each on 16 vCPUs (AMD EPYC)."]}